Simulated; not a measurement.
{"formula": "Rb4ZnF6", "space_group": "R-3c", "property": "effective masses", "method": {"name": "r²SCAN without spin–orbit coupling or phonons, as the bare bands' conductivity masses, averaged over each edge's carriers at 300 K", "program": "The DFT code and BoltzTraP2 26.3.1", "known_error": "We have no test on bands as narrow as its holes', whose masses depend strongly on the functional, and whose real carriers often hop as small polarons, while in our tests the electrons' masses of 12 semiconductors were 8% off HSE06's."}, "notes": ["A carrier's mass is the harmonic mean over directions.", "The distance to the next band is the least at one k-point, among the states within 0.1 eV of the edge.", "A density-of-states mass gives the effective density of states at 300 K, and can lie under the conductivity mass where a band isn't parabolic.", "Values are capped at 50 mₑ. A heavier mass is only rough, and the interpolation's noise can make it far too light.", "Coordinates of k are in the reciprocal axes of the conventional cell.", "The remaining notes are on the crystal's structure and ground state.", "The gap of a halide in r²SCAN is typically 25 to 35% too narrow, by our tests."], "values": {"electron_mass_mₑ": 0.51, "electron_density_of_states_mass_mₑ": 0.51, "effective_density_of_conduction_states_at_300_K_per_cm3": 9.1e+18, "conduction_bottom_at": "Γ", "distance_to_the_next_conduction_band_eV": 1.63, "hole_mass_mₑ": 46, "hole_masses_by_direction_mₑ": {"in the ab plane": 43, "along c": "over 50"}, "hole_density_of_states_mass_mₑ": 30, "effective_density_of_valence_states_at_300_K_per_cm3": 4.2e+21, "valence_top_at": "zone-boundary point k = (0, 0.5, 1)", "distance_to_the_next_valence_band_eV": 0.0}, "structure": {"cell": {"a": 10.433, "c": 13.25}, "sites": [["Rb", "6a", 0, 0, 0.25], ["Rb", "18e", 0.3646, 0, 0.25], ["Zn", "6b", 0, 0, 0], ["F", "36f", 0.0199, 0.1707, 0.4098]], "relaxed_in": "r²SCAN", "starting_structure": "a guess, made by putting other elements into a known structure and scaling its cell"}, "ground_state": {"method": "r²SCAN", "program": "dft", "energy_above_hull_meV_per_atom": 17, "magnetic_order": "none"}, "notes_on_the_results": {"notes": ["Holes, whose edge lies at the zone-boundary point k = (0, 0.5, 1): 43.4 mₑ in the ab plane and 52 along c, with a harmonic mean of 46.0. Their density-of-states mass, with all bands and valleys, is 30.3 mₑ. At the edge's own wavevector, the next band lies 0.04 eV lower. Among the states within 0.1 eV of the edge, that vertical distance falls to zero."]}, "run_times": {"this_property": ["r²SCAN single point with band energies, 5 runs (22 atoms, 3×3×3 k-mesh): from 9 s (bands at 23 k-points) to 75 s (bands at 320 k-points) on 16 vCPUs (Intel Xeon), summing to 2.8 min.", "BoltzTraP2, band interpolation and Boltzmann transport (22 atoms, 5 bands, 138 irreducible k-points): 3 s on 4 vCPUs (Intel Xeon).", "Together these used 44 vCPU-minutes."]}}